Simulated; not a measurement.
{"formula": "CrAs2", "space_group": "Pnnm", "property": "magnetic ground state among collinear orders", "method": {"name": "r²SCAN", "program": "dft", "known_error": "On metals of V to Ni other than oxides and halides in our tests, it told rightly whether a magnet has a net moment or is an antiferromagnet in 82 of 96, made strong magnets' net moments 14% too large on average, and gave moments to 13 of 22 that have no magnetic order. Its competing phases and elements may have used any of our builds. Put on one zero, their energies agreed within 0.13 meV per atom in nine of ten, but about one magnetic run in fifty ended in another state."}, "notes": ["The moments are spins alone, and a site's is that within a sphere whose radius is about 0.4 of its atom's shortest bond.", "Plain r²SCAN's moments in the antiferromagnetic metals that we tested were about right where the measured ones are large, but 1 to 2 μB too high where those are about 2 μB or less. Plain r²SCAN also gives moments, small or large, to many metals that have no magnetic order.", "r²SCAN's large moments on Cr made several metals' volumes over 5% too large in our tests."], "caution": "Some of these results are doubtful; see the notes after them.", "structure": {"cell": {"a": 5.405, "b": 6.356, "c": 3.1}, "sites": [["Cr", "2a", 0, 0, 0], ["As", "4g", 0.1696, 0.3736, 0]], "relaxed_in": "r²SCAN", "starting_structure": "a guess, made by putting other elements into another crystal's structure, and relaxing or resizing it with learned potentials"}, "values": {"magnetic_order": "antiferromagnetic", "kind_of_order_is_decided_in_this_method": true, "net_moment_μB_per_formula_unit": 0.0, "site_moments_μB": {"Cr": [2.55, -2.55], "As": [0.04, -0.04]}, "list_of_orders": [{"order": "the ground state's order (spins opposed in all of the Cr–Cr pairs at 3.10 Å, half at 4.45 Å, all at 5.40 Å and all at 6.36 Å)", "energy_meV_per_magnetic_atom": -199}, {"order": "spins opposed in all of the Cr–Cr pairs at 3.10 Å, half at 4.45 Å, all at 5.40 Å and none at 6.36 Å", "energy_meV_per_magnetic_atom": -193}, {"order": "spins opposed in all of the Cr–Cr pairs at 3.10 Å, half at 4.45 Å, none at 5.40 Å and all at 6.36 Å", "energy_meV_per_magnetic_atom": -190}, {"order": "parallel spins", "energy_meV_per_magnetic_atom": 0}]}, "ground_state": {"method": "r²SCAN", "program": "dft", "energy_above_hull_meV_per_atom": 0}, "notes_on_the_results": {"notes": ["By their coarse meshes of k-points, the list's energies can be several meV off.", "Learned potentials relaxed some other structures of this formula and put them higher, and DFT didn't calculate them, so one may still be lower.", "Spins are opposed in all of the Cr–Cr pairs at 3.10 Å and in half at 4.45 Å. The spins form (111) layers 1.2 Å apart, two up and two down.", "This is the lowest state found from 21 collinear starts. The list's distances and energies, per Cr, are from rougher runs with fewer k-points, on one structure close to the final one. With the two compared states relaxed and with the full k-points, this state lies 149 meV per Cr below parallel spins. The list leaves out further states, from +10.5 up.", "The ground state's bands, in r²SCAN, touch or overlap only slightly, and that functional can close a real gap."]}}